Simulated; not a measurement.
{"material": "R-3 ZnPdF₆(01-12) on P-3m1 SrMg₂N₂(10-11)", "family": "junctions of semiconductors and insulators", "design": {"substrate": "SrMg2N2", "film": "ZnPdF6", "fit": 1}, "method": "Our DFT code. r²SCAN+rVV10 with PAW at 480 eV and a dipole correction, on two stoichiometric slabs that meet at one interface, in vacuum. A metal's slab is about 12 Å thick, and another's about 18 to 22 Å, or less in the densest crystals. The learned potential PET-MAD, with D3, thins the strained film, relaxes each slab's far face, and searches the placings of a few stored endings. It moves a magnetic metal, and some other magnets, only as a whole, and those thin as a usual metal does. For up to three pairs of endings, DFT then relaxes up to 6 Å on each side of the interface, with the rest of the film rigid, and the same atoms of each slab alone. The values are those of the pair with the highest work of separation less the cost of its two cuts, which is the potential's less what the bare slabs gain in DFT. Band edges are the unstrained bulk crystals' in HSE06, plus spin–orbit shifts from r²SCAN in VASP where an element is as heavy as Cu (in a magnet, only with Se, Br, Te or I). They are lined up by the atoms' potentials in each slab's middle, and followed to the interface along any field there. Where a metal's carriers enter r²SCAN's own bands, they are read just behind the relaxed atoms. The crystals were relaxed once beforehand in VASP's r²SCAN+rVV10, and PET-MAD ranked their faces.", "check_against_measurements": {"summary": "The valence offsets were compared with published measurements on 103 pairs, whatever face was measured, and the conduction offsets on 40, many of them derived from measured gaps. They were 0.91 and 0.93 eV off (root mean square). Half of the valence offsets were within 0.38 eV, but 19 missed by over 1 eV, and the worst by 3.9 eV. Sorted afterwards, those with a face that is said to be made neutral by a partly filled plane, or with a warning of a field, did no better than predicting no change, and those with a gap of over 6 eV were about 1.2 eV off. The work and the dipole are unchecked. About a fifth of the library was added after this comparison: most of its magnets, ordered alloys and semimetals, every crystal of over 24 atoms, and those with Pr, Nd or a noble gas.", "properties": {"valence offset": {"bar": "missed, with a mean error in a change of 0.92 eV, against a bar of 0.35 and 1.76 for predicting no change", "least_change_taken_as_resolved": "0.95 eV"}, "conduction offset": {"bar": "missed, with a mean error in a change of 0.70 eV, against a bar of 0.35 and 1.42 for predicting no change", "least_change_taken_as_resolved": "0.95 eV"}}}, "known_limit": "Our DFT code often warns that a k-mesh, which is shifted off Γ, lacks the crystal's symmetry. For 107 bulk crystals with that warning, the HSE06 gaps were within 0.1 eV of VASP's. Its effect on the slabs is untested.", "no_result": "In the learned potential PET-MAD the two crystals' atoms mix at once, so the search found no abrupt interface.", "run_times": ["r²SCAN+rVV10 potentials and edges of a bulk crystal in our DFT code, 2 runs (5 to 8 atoms): 6 to 8 s each on 16 vCPUs (AMD EPYC).", "HSE06 band edges of a bulk crystal in our DFT code, 2 runs (5 to 8 atoms): 9 to 15 s each on 16 vCPUs (AMD EPYC, Intel Xeon)."]}